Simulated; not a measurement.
{"formula": "K2H4TeO6", "space_group": "C2/c", "property": "effective masses", "method": {"name": "r²SCAN+rVV10 without spin–orbit coupling or phonons, as the bare bands' conductivity masses, averaged over each edge's carriers at 300 K", "program": "The DFT code and BoltzTraP2 26.3.1", "known_error": "We have no test on bands as narrow as its holes', whose masses depend strongly on the functional, and whose real carriers often hop as small polarons, while in our tests the electrons' masses of 12 semiconductors were 8% off HSE06's."}, "notes": ["The layers lie in the ab plane.", "A carrier's mass is the harmonic mean over directions.", "The distance to the next band is the least at one k-point, among the states within 0.1 eV of the edge.", "A density-of-states mass gives the effective density of states at 300 K, and can lie under the conductivity mass where a band isn't parabolic.", "Values are capped at 50 mₑ. A heavier mass is only rough, and the interpolation's noise can make it far too light.", "Coordinates of k are in the reciprocal axes of the conventional cell.", "The remaining notes are on the crystal's structure and ground state.", "The gap in r²SCAN+rVV10 is typically 20 to 30% too narrow, by our tests."], "caution": "Some of these results are doubtful; see the notes after them.", "values": {"electron_mass_mₑ": 0.59, "electron_masses_by_direction_mₑ": {"at 6° from the normal to the ab plane": 0.54, "at 6° from a": 0.61, "along b": 0.63}, "electron_mass_within_layers_mₑ": 0.61, "electron_density_of_states_mass_mₑ": 0.58, "effective_density_of_conduction_states_at_300_K_per_cm3": 1.1e+19, "conduction_bottom_at": "Γ", "distance_to_the_next_conduction_band_eV": 1.4, "hole_mass_mₑ": "over 50", "hole_masses_by_direction_mₑ": {"at 7° from [10−1]": 40, "along b": "over 50", "at 26° from [101]": "over 50"}, "hole_mass_within_layers_mₑ": "over 50", "hole_density_of_states_mass_mₑ": 30, "effective_density_of_valence_states_at_300_K_per_cm3": 4.2e+21, "valence_top_at": "zone-boundary point k = (0.5, 0.5, −0.5)", "distance_to_the_next_valence_band_eV": 0.0}, "structure": {"cell": {"a": 6.507, "b": 11.28, "c": 9.004, "beta": 95.56}, "sites": [["K", "4e", 0, 0.1377, 0.25], ["K", "4e", 0, 0.8024, 0.25], ["H", "8f", 0.0469, 0.3665, 0.0261], ["H", "8f", 0.2252, 0.4533, 0.4792], ["Te", "4e", 0, 0.4798, 0.25], ["O", "8f", 0.1054, 0.3495, 0.1303], ["O", "8f", 0.1114, 0.4075, 0.6278], ["O", "8f", 0.2357, 0.0317, 0.6239]], "relaxed_in": "r²SCAN+rVV10", "starting_structure": "a guess, made by putting other elements into another crystal's structure, and relaxing or resizing it with learned potentials"}, "ground_state": {"method": "r²SCAN+rVV10", "program": "dft", "energy_above_hull_meV_per_atom": 0, "magnetic_order": "none"}, "notes_on_the_results": {"notes": ["The valence band comes within 0.02 eV of its top at Γ too.", "Holes, whose edge lies at the zone-boundary point k = (0.5, 0.5, −0.5): 39.6 mₑ at 7° from [10−1], 70 along b and 210 at 26° from [101], with a harmonic mean of 68. Within the layers the mass runs from 70 mₑ along b to 95 along a, with a harmonic mean of 80. Their band comes within 0.02 eV of that edge at Γ, where the gap counts as direct. Their density-of-states mass, with all bands and valleys, is 30.2 mₑ. At the edge's own wavevector, the next band lies 0.05 eV lower. Among the states within 0.1 eV of the edge, that vertical distance falls to zero.", "A check of the slopes at some points suggests that the interpolation makes the holes about 9% too heavy."]}, "run_times": {"this_property": ["r²SCAN+rVV10 single point with band energies, 5 runs (26 atoms, 30 k-points): from 12 s (bands at 55 k-points) to 48 s (bands at 320 k-points) on 16 vCPUs (Intel Xeon), summing to 2.2 min.", "r²SCAN+rVV10 single point with band energies (26 atoms, 30 k-points, bands at 1 k-point): 24 s on 4 vCPUs (Intel Xeon).", "BoltzTraP2, band interpolation and Boltzmann transport (26 atoms, 6 bands, 272 irreducible k-points): 5 s on 4 vCPUs (AMD EPYC).", "Together these used 37 vCPU-minutes."]}}